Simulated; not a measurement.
{"title": "O dissolved in NbSi₂, between its sites and at its vacancies", "series": ["Light impurities in NbSi₂, at Nb vacancies", "Light impurities in NbSi₂, at Si vacancies", "Light impurities in NbSi₂, between the sites", "O in silicides, at vacancies", "O in silicides, between the sites"], "method": "Plane-wave PAW DFT in VASP 6.6.1, in a neutral periodic cell of the ideal crystal, of fixed size, with no spin–orbit coupling. The supercells have no spin, though PBEsol tested the guest's main structures for a moment. The learned potentials PET-OMat-S 1.0 and PET-MAD-S 1.6 proposed structures and shaped the optimiser's steps, and give none of the values. r²SCAN relaxed them with quicker settings: a coarse 2×2×2 k-mesh, a smearing of 0.2 eV, a cutoff of 400 eV, and softer PAW datasets, some with fewer semicore shells. Those also gave the guest's force constants, by central differences with the host held still. Its final energies are single points at 500 eV, with the recommended or harder datasets, on a 5×4×4 mesh in the coarse mesh's density (Harris's energy), extrapolated from a smearing of 0.1 eV to none. For those each structure was given any symmetry that it had within 0.1 Å, and stretched to those datasets' lattice, which was relaxed at 800 eV. r²SCAN+rVV10, PBEsol and RPBE gave single points at those structures on the coarse mesh, stretched to each one's own lattice (for r²SCAN+rVV10 only to first order, by the pressure), and take r²SCAN's correction for the mesh and its force constants. Each relaxed its own gases and elements.", "search": "Each potential relaxed the guest from starts all over the crystal and within 2.8 Å of each vacancy, and shook the lowest forms. Forms with a neighbour of another element in the vacancy, and the guest at that neighbour's site, were also sought. r²SCAN screened the unlike low ones by single points, and relaxed the likeliest. A lower form can be missed, and the guest meets no other defect or guest. Twenty random cases were searched again, harder and from another seed but with the same potentials. They gave no lower interstitial, and one trap that was 0.04 eV lower. ", "definitions": "A solution energy is that of putting one guest atom in the crystal, in the lowest form found, and is positive where that costs energy. It's static unless it has the zero-point energies, of the guest and the gas alone. At a vacancy the guest may take the empty site or lie beside it, and the removed atom joins its own pure element (body-centred cubic Nb; diamond-cubic Si), so those energies are lower in a crystal that is poor in that element, and the sites are not for one equilibrium. A binding energy is that gained when an interstitial guest meets a vacancy that is already there. A solubility is the guests per host atom in equilibrium with 1 bar of each named gas, for an ideal gas and guests that don't meet. Above about −2 it only says how far the guest's activity must fall for the solution to be dilute, and any compound that the guest forms with the host would cap it. Values at a temperature count the guest's own harmonic vibrations and its equivalent places, but not the host's vibrations, expansion, melting or changes of phase, which can be worth a decade or two. A relaxation volume is the defect's swelling of the crystal at a fixed shape: the rise in the cell's pressure times its volume, over the bulk modulus for an even scaling of the perfect crystal. A free crystal's can differ much where the crystal is anisotropic or its atoms shift under pressure, and a small one even in sign. The strain energy is roughly what the even swelling would release, and hasn't been taken off.", "known_errors": "We found no sound measurement for this sort of guest and host, so these values are unchecked. In tests, a still finer mesh moved solution and binding energies by up to 0.07 eV (6%) in eight cases, harder datasets at 600 eV by up to 0.04 eV (1%) in six, and a self-consistent density moved five solution energies by up to 0.03 eV (1%). Seventeen metals' vacancies were within 3% of a second program's. The fine mesh's own correction can be 0.6 eV (20 to 60%), so the other methods, which borrow it, aren't wholly independent. The cell's size wasn't tested. Relaxation volumes come from the coarse mesh, and were up to 12% off for five interstitials, and probably about 20% for copper's vacancy, though one doubtful test gave 50%.", "host": {"name": "NbSi₂", "structure": "CrSi₂ type", "space_group": "P6_222 (180)", "r²SCAN lattice constants, Å": [4.794, 4.794, 6.579], "r²SCAN bulk modulus, under a uniform stretch with no relaxation, GPa": 185, "supercell": "162 sites, about 13 Å or more from their images", "formation energy, eV per atom": {"r²SCAN": -0.53, "r²SCAN+rVV10": -0.56, "PBEsol": -0.66, "RPBE": -0.53}, "r²SCAN mean Bader charges, e": {"Nb": 0.88, "Si": -0.44}}, "forms": {"as an interstitial": {"solution energy, eV": {"from O₂ gas": {"static": {"r²SCAN": -0.4, "r²SCAN+rVV10": -0.5, "PBEsol": -0.36, "RPBE": 0.14}, "with zero-point energies": {"r²SCAN": -0.37, "r²SCAN+rVV10": -0.46, "PBEsol": -0.32, "RPBE": 0.18}}, "from H₂O, leaving H₂": {"static": {"r²SCAN": 2.08, "r²SCAN+rVV10": 1.99, "PBEsol": 2.28, "RPBE": 2.51}, "with zero-point energies": {"r²SCAN": 1.87, "r²SCAN+rVV10": 1.77, "PBEsol": 2.07, "RPBE": 2.3}}}, "agreement": "r²SCAN, r²SCAN+rVV10, PBEsol and RPBE put the static solution energy from O₂ gas from -0.50 to 0.14 eV, a spread of 160% of r²SCAN's value, and differ on its sign.", "log₁₀ of the solubility in this form": {"under O₂": {"100 °C": {"r²SCAN": 0.3, "r²SCAN+rVV10": 1.6, "PBEsol": -0.3, "RPBE": -7.1}, "400 °C": {"r²SCAN": -2.0, "r²SCAN+rVV10": -1.2, "PBEsol": -2.3, "RPBE": -6.1}, "800 °C": {"r²SCAN": -3.0, "r²SCAN+rVV10": -2.5, "PBEsol": -3.2, "RPBE": -5.5}}, "under H₂O and H₂": {"100 °C": {"r²SCAN": -28.0, "r²SCAN+rVV10": -26.7, "PBEsol": -30.6, "RPBE": -33.9}, "400 °C": {"r²SCAN": -16.5, "r²SCAN+rVV10": -15.8, "PBEsol": -18.0, "RPBE": -19.8}, "800 °C": {"r²SCAN": -11.0, "r²SCAN+rVV10": -10.6, "PBEsol": -11.9, "RPBE": -13.1}}}, "r²SCAN's lowest form": {"form": "The guest lies 1.29 Å from the nearest site, which is one of Si.", "guest's nearest atoms' distances, Å": {"Si": [1.68, 1.68]}, "guest's Bader charge, e": -1.72, "guest's Bader volume, Å³": 9.9, "quanta of the guest's vibrations, meV": [39, 41, 95], "relaxation volume, Å³": 7.8, "strain energy of the fixed cell, eV": 0.01, "atoms around the guest (x y z from it, Å)": "Si 0.89 -0.44 1.36; Si -0.83 0.55 -1.36; Nb 1.82 -1.00 -1.10; Nb -1.77 1.07 1.10; Si -0.66 -2.46 -1.11; Si -1.80 -1.80 1.11; Si 1.84 1.81 -1.10; Si 0.65 2.50 1.10; Nb 0.63 -3.12 1.11; Nb -3.02 -1.01 -1.11; Nb 3.04 1.09 1.12; Nb -0.58 3.17 -1.12"}}, "at the Nb vacancy": {"lone vacancy's formation energy, eV": {"r²SCAN": 3.98, "r²SCAN+rVV10": 4.06, "PBEsol": 3.86, "RPBE": 3.6}, "solution energy, with the making of the vacancy, eV": {"from O₂ gas": {"static": {"r²SCAN": 1.99, "r²SCAN+rVV10": 1.96, "PBEsol": 1.88, "RPBE": 2.15}, "with zero-point energies": {"r²SCAN": 2.02, "r²SCAN+rVV10": 1.99, "PBEsol": 1.91, "RPBE": 2.18}}, "from H₂O, leaving H₂": {"static": {"r²SCAN": 4.47, "r²SCAN+rVV10": 4.45, "PBEsol": 4.52, "RPBE": 4.52}, "with zero-point energies": {"r²SCAN": 4.25, "r²SCAN+rVV10": 4.23, "PBEsol": 4.3, "RPBE": 4.3}}}, "binding energy, eV": {"static": {"r²SCAN": 1.59, "r²SCAN+rVV10": 1.6, "PBEsol": 1.62, "RPBE": 1.59}, "with zero-point energies": {"r²SCAN": 1.59, "r²SCAN+rVV10": 1.61, "PBEsol": 1.62, "RPBE": 1.6}}, "agreement": "r²SCAN, r²SCAN+rVV10, PBEsol and RPBE put the static binding energy from 1.59 to 1.62 eV, a spread of 2% of r²SCAN's value.", "log₁₀ of the vacancies per host atom that would trap half of the guests": {"100 °C": {"r²SCAN": -22.3, "r²SCAN+rVV10": -22.5, "PBEsol": -22.7, "RPBE": -22.3}, "400 °C": {"r²SCAN": -12.7, "r²SCAN+rVV10": -12.8, "PBEsol": -12.9, "RPBE": -12.7}, "800 °C": {"r²SCAN": -8.2, "r²SCAN+rVV10": -8.3, "PBEsol": -8.4, "RPBE": -8.3}}, "in r²SCAN": {"form": "The guest lies 1.37 Å from the nearest site, which is one of Nb. Site with no atom of its own within 0.7 Å: Nb (1.4 Å from the guest).", "guest's nearest atoms' distances, Å": {"Si": [1.76, 1.83, 1.87]}, "guest's Bader charge, e": -1.73, "guest's Bader volume, Å³": 11.6, "quanta of the guest's vibrations, meV": [44, 54, 65], "relaxation volume, Å³": -0.3, "strain energy of the fixed cell, eV": 0.0, "atoms around the guest (x y z from it, Å)": "Si -1.19 -1.25 -0.34; Si -1.01 1.52 -0.16; Si 0.26 -0.33 1.82; Si 0.24 0.86 -2.50; Si 1.37 -2.65 -0.27; Si -2.18 0.87 1.95; Nb 0.12 2.38 2.04; Nb 0.13 -1.92 -2.53; Si 2.44 0.88 1.90; Si -2.18 -0.43 -2.44; Si 1.33 3.05 -0.23; Si 2.43 -0.43 -2.36"}}, "at the Si vacancy": {"lone vacancy's formation energy, eV": {"r²SCAN": 2.42, "r²SCAN+rVV10": 2.56, "PBEsol": 2.78, "RPBE": 2.31}, "solution energy, with the making of the vacancy, eV": {"from O₂ gas": {"static": {"r²SCAN": 0.38, "r²SCAN+rVV10": 0.38, "PBEsol": 0.71, "RPBE": 0.8}, "with zero-point energies": {"r²SCAN": 0.4, "r²SCAN+rVV10": 0.4, "PBEsol": 0.74, "RPBE": 0.83}}, "from H₂O, leaving H₂": {"static": {"r²SCAN": 2.87, "r²SCAN+rVV10": 2.86, "PBEsol": 3.35, "RPBE": 3.17}, "with zero-point energies": {"r²SCAN": 2.64, "r²SCAN+rVV10": 2.63, "PBEsol": 3.13, "RPBE": 2.95}}}, "binding energy, eV": {"static": {"r²SCAN": 1.64, "r²SCAN+rVV10": 1.68, "PBEsol": 1.71, "RPBE": 1.65}, "with zero-point energies": {"r²SCAN": 1.65, "r²SCAN+rVV10": 1.7, "PBEsol": 1.72, "RPBE": 1.66}}, "agreement": "r²SCAN, r²SCAN+rVV10, PBEsol and RPBE put the static binding energy from 1.64 to 1.71 eV, a spread of 4% of r²SCAN's value.", "log₁₀ of the vacancies per host atom that would trap half of the guests": {"100 °C": {"r²SCAN": -22.8, "r²SCAN+rVV10": -23.4, "PBEsol": -23.8, "RPBE": -22.9}, "400 °C": {"r²SCAN": -12.9, "r²SCAN+rVV10": -13.2, "PBEsol": -13.4, "RPBE": -13.0}, "800 °C": {"r²SCAN": -8.3, "r²SCAN+rVV10": -8.5, "PBEsol": -8.7, "RPBE": -8.4}}, "in r²SCAN": {"form": "The guest lies 1.05 Å from the nearest site, which is one of Si. Site with no atom of its own within 0.7 Å: Si (1.0 Å from the guest).", "guest's nearest atoms' distances, Å": {"Si": [1.69]}, "guest's Bader charge, e": -1.48, "guest's Bader volume, Å³": 11.3, "quanta of the guest's vibrations, meV": [35, 46, 69], "relaxation volume, Å³": 0.2, "strain energy of the fixed cell, eV": 0.0, "atoms around the guest (x y z from it, Å)": "Si -0.01 -0.91 -1.42; Nb 0.04 1.90 -1.24; Nb 0.05 -2.14 0.90; Si -2.40 -0.82 0.89; Si 2.49 -0.73 0.90; Si -2.39 0.56 -1.28; Si 2.52 0.55 -1.30; Nb -2.39 1.98 0.91; Nb 2.52 2.00 0.90; Nb 1.25 -0.13 3.13; Si 0.10 3.29 0.94; Si -1.12 1.22 3.07; Nb -2.37 -2.20 -1.32"}}}, "run_times": ["a perfect crystal, relaxed in r²SCAN in VASP, 4 runs (1 to 9 atoms): 56 to 686 s each on 32 vCPUs (AMD EPYC, Intel Xeon).", "a perfect crystal, relaxed in PBEsol in VASP, 3 runs (1 to 9 atoms): 35 to 513 s each on 32 vCPUs (AMD EPYC).", "a perfect crystal, relaxed in RPBE in VASP, 3 runs (1 to 9 atoms): 33 to 371 s each on 32 vCPUs (AMD EPYC, Intel Xeon).", "a perfect crystal, relaxed in r²SCAN+rVV10 in VASP, 3 runs (1 to 9 atoms): 77 to 641 s each on 32 vCPUs (AMD EPYC).", "a reference gas, relaxed in r²SCAN in VASP, with its vibrations, 3 runs (2 to 3 atoms): 197 to 478 s each on 16 vCPUs (AMD EPYC).", "a reference gas, relaxed in PBEsol in VASP, with its vibrations, 3 runs (2 to 3 atoms): 195 to 297 s each on 16 vCPUs (AMD EPYC, Intel Xeon).", "a reference gas, relaxed in RPBE in VASP, with its vibrations, 3 runs (2 to 3 atoms): 90 to 297 s each on 16 vCPUs (AMD EPYC, Intel Xeon).", "a reference gas, relaxed in r²SCAN+rVV10 in VASP, with its vibrations, 3 runs (2 to 3 atoms): 550 to 1,077 s each on 16 vCPUs (AMD EPYC).", "single points in r²SCAN and r²SCAN+rVV10 in VASP, with Bader charges by critic2, and r²SCAN's levels on the fine mesh, 11 runs (161 to 163 atoms): 4,396 to 17,147 s each on 32 vCPUs (AMD EPYC, Intel Xeon).", "a PBEsol single point in VASP, on the coarse mesh, 11 runs (161 to 163 atoms): 1,292 to 2,012 s each on 16 vCPUs (AMD EPYC, Intel Xeon).", "a RPBE single point in VASP, on the coarse mesh, 11 runs (161 to 163 atoms): 1,164 to 2,998 s each on 16 vCPUs (AMD EPYC, Intel Xeon).", "a search for forms and paths with the learned potential PET-OMat-S 1.0, which only proposes structures (163 atoms): 1,238 s on 8 vCPUs (AMD EPYC).", "a search for forms and paths with the learned potential PET-MAD-S 1.6, which only proposes structures (163 atoms): 3,421 s on 8 vCPUs (AMD EPYC).", "the choice of the next runs, with any further paths from the learned potential PET-OMat-S 1.0, 5 runs: 1 to 3 s each on 4 vCPUs (AMD EPYC, Intel Xeon).", "a r²SCAN single point in VASP, to screen a proposed structure, 47 runs (161 to 163 atoms): 1,036 to 4,489 s each on 16 vCPUs (AMD EPYC, Intel Xeon).", "a r²SCAN relaxation in VASP, with the guest's force constants, 5 runs (162 to 163 atoms): 5,501 to 11,990 s each on 32 vCPUs (AMD EPYC, Intel Xeon).", "a r²SCAN search for a saddle in VASP, with the guest's force constants and a descent to its ends, 6 runs (163 atoms): 6,975 to 16,847 s each on 32 vCPUs (AMD EPYC, Intel Xeon).", "PBEsol single points in VASP, with and without spin, 4 runs (162 to 163 atoms): 3,957 to 4,774 s each on 16 vCPUs (AMD EPYC, Intel Xeon).", "a search for single sites' forms with the learned potential PET-MAD-S 1.6, which only proposes structures, 2 runs (161 atoms): 703 to 851 s each on 4 vCPUs (AMD EPYC).", "a search for single sites' forms with the learned potential PET-OMat-S 1.0, which only proposes structures, 2 runs (161 atoms): 468 to 599 s each on 4 vCPUs (AMD EPYC).", "a r²SCAN relaxation in VASP, 2 runs (161 atoms): 1,862 to 2,012 s each on 32 vCPUs (AMD EPYC).", "a search for the guest's forms at a vacancy with the learned potential PET-OMat-S 1.0, which only proposes structures, 4 runs (162 atoms): 165 to 335 s each on 8 vCPUs (AMD EPYC).", "a search for the guest's forms at a vacancy with the learned potential PET-MAD-S 1.6, which only proposes structures, 2 runs (162 atoms): 433 to 555 s each on 8 vCPUs (AMD EPYC)."]}